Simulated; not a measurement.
{"series": "Reactions of Hf(N(CH3)2)3Cp in the gas: exchange at Hf–Cp", "what_changes": "the other molecule", "about": "These values are gathered from the members' own records, and the series may have further members that aren't given here. A pair of members is compared in the methods that have both. The methods disagree on it if two put it in opposite orders, each by more than any stated margin, and it's otherwise too close to tell if one is within that margin. Signs are counted likewise. A percentage is null where the mean size is within the margin. Agreement between methods doesn't show that they're right.", "quantities": [{"quantity": "the reaction's enthalpy at 298 K, in kJ/mol", "methods_and_checks": ["Single points in def2-TZVPD in PySCF, on ωB97X-D3(BJ) structures (or in a few cases ωB97X-V's) that the learned potential OrbMol-v2 proposed, with harmonic thermal terms. Each is one reaction of free molecules in the gas, which was listed by rule, and the pair may react faster in another way. Against measurements on small molecules, ωB97M-V missed three of our five marks. Its reaction enthalpies are off by 7 kJ/mol on average (8%) in 27 cases with no transition metal, which passed, and by 20 (24%) in 14 with one, which missed. Its 16 rates of abstraction are off threefold on average, which passed. Its 12 other rates are off twentyfold, and their changes between like cases by 106%, which missed. The worst are its only two of transition metals: Ti(NMe2)4 with NH3 is ten million times too slow, for no known reason, and Fe(CO)4 with H2, which changes spin, 20,000 times too fast. Its 20 activation energies are off by 7 kJ/mol (42%), which missed. In that order CCSD(T), which lacks that Ti case, is off by 6%, 16%, elevenfold, eightfold and 21%. Four more cases have no calculated rate. Nearly all the rates are of silanes and germanes, and none is of Mo, W, Ru, Rh or Ir, nor of an exchange between centres, a silylation, an addition to an oxo or a transfer of O."], "members": [{"member": "Hf(N(CH3)2)3Cp + Al(CH3)3 → Hf(N(CH3)2)3(CH3) + Al(CH3)2Cp (Cp is cyclopentadienyl, C5H5)", "ωB97M-V": 99.3, "PW6B95-D3(BJ)": 94.7, "PBE0-D3(BJ)": 91.1, "r²SCAN-D4": 90.8}, {"member": "Hf(N(CH3)2)3Cp + AlCl3 → Hf(N(CH3)2)3Cl + AlCpCl2 (Cp is cyclopentadienyl, C5H5)", "note": "Its own record has doubts.", "ωB97M-V": 19.5, "PW6B95-D3(BJ)": 11.6, "PBE0-D3(BJ)": 6.4, "r²SCAN-D4": 9.0}, {"member": "Hf(N(CH3)2)3Cp + AlH3 → HfH(N(CH3)2)3 + AlH2Cp (Cp is cyclopentadienyl, C5H5)", "note": "Its own record has doubts.", "ωB97M-V": 88.5, "PW6B95-D3(BJ)": 83.0, "PBE0-D3(BJ)": 78.4, "r²SCAN-D4": 77.7}, {"member": "Hf(N(CH3)2)3Cp + CH3OH → Hf(N(CH3)2)3(CH3O) + CpH (Cp is cyclopentadienyl, C5H5)", "note": "Its own record has doubts.", "ωB97M-V": 12.7, "PW6B95-D3(BJ)": 19.2, "PBE0-D3(BJ)": 11.2, "r²SCAN-D4": 4.3}, {"member": "Hf(N(CH3)2)3Cp + HCOOH → Hf(N(CH3)2)3(HCOO) + CpH (Cp is cyclopentadienyl, C5H5)", "note": "Its own record has doubts.", "ωB97M-V": -26.5, "PW6B95-D3(BJ)": -19.5, "PBE0-D3(BJ)": -21.1, "r²SCAN-D4": -31.7}, {"member": "Hf(N(CH3)2)3Cp + HCl → Hf(N(CH3)2)3Cl + CpH (Cp is cyclopentadienyl, C5H5)", "note": "Its own record has doubts.", "ωB97M-V": -31.5, "PW6B95-D3(BJ)": -29.1, "PBE0-D3(BJ)": -38.5, "r²SCAN-D4": -42.1}, {"member": "Hf(N(CH3)2)3Cp + HI → Hf(N(CH3)2)3I + CpH (Cp is cyclopentadienyl, C5H5)", "note": "Its own record has doubts.", "ωB97M-V": -25.0, "PW6B95-D3(BJ)": -25.6, "PBE0-D3(BJ)": -36.0, "r²SCAN-D4": -34.2}, {"member": "Hf(N(CH3)2)3Cp + N2H4 → Hf(N(CH3)2)3(NH2NH) + CpH (Cp is cyclopentadienyl, C5H5)", "ωB97M-V": 55.3, "PW6B95-D3(BJ)": 63.3, "PBE0-D3(BJ)": 54.7, "r²SCAN-D4": 49.9}, {"member": "Hf(N(CH3)2)3Cp + SiH4 → Hf(N(CH3)2)3(SiH3) + CpH (Cp is cyclopentadienyl, C5H5)", "ωB97M-V": 169.6, "PW6B95-D3(BJ)": 166.9, "PBE0-D3(BJ)": 150.4, "r²SCAN-D4": 158.6}], "agreement": {"margin": 4.0, "all methods": {"on_each_member's_sign": {"agree": 9, "disagree": 0}, "on_each_pair's_order": {"agree": 33, "disagree": 1, "too_close_to_tell": 2}}, "PW6B95-D3(BJ) against ωB97M-V": {"on_each_member's_sign": {"agree": 9, "disagree": 0}, "on_each_pair's_order": {"agree": 33, "disagree": 1, "too_close_to_tell": 2}, "mean_difference": 0.289, "mean_absolute_difference_as_percent_of_the_mean_size": 8.6, "mean_absolute_difference_in_changes_between_members_as_percent_of_their_mean_size": 8.8}, "PBE0-D3(BJ) against ωB97M-V": {"on_each_member's_sign": {"agree": 9, "disagree": 0}, "on_each_pair's_order": {"agree": 33, "disagree": 1, "too_close_to_tell": 2}, "mean_difference": -7.26, "mean_absolute_difference_as_percent_of_the_mean_size": 14.4, "mean_absolute_difference_in_changes_between_members_as_percent_of_their_mean_size": 10.9}, "r²SCAN-D4 against ωB97M-V": {"on_each_member's_sign": {"agree": 9, "disagree": 0}, "on_each_pair's_order": {"agree": 35, "disagree": 0, "too_close_to_tell": 1}, "mean_difference": -8.84, "mean_absolute_difference_as_percent_of_the_mean_size": 15.1, "mean_absolute_difference_in_changes_between_members_as_percent_of_their_mean_size": 3.2}}}, {"quantity": "the enthalpy of the fastest path's highest saddle over the free reactants at 298 K, in kJ/mol", "methods_and_checks": ["Single points in def2-TZVPD in PySCF, on ωB97X-D3(BJ) structures (or in a few cases ωB97X-V's) that the learned potential OrbMol-v2 proposed, with harmonic thermal terms. Each is one reaction of free molecules in the gas, which was listed by rule, and the pair may react faster in another way. Against measurements on small molecules, ωB97M-V missed three of our five marks. Its reaction enthalpies are off by 7 kJ/mol on average (8%) in 27 cases with no transition metal, which passed, and by 20 (24%) in 14 with one, which missed. Its 16 rates of abstraction are off threefold on average, which passed. Its 12 other rates are off twentyfold, and their changes between like cases by 106%, which missed. The worst are its only two of transition metals: Ti(NMe2)4 with NH3 is ten million times too slow, for no known reason, and Fe(CO)4 with H2, which changes spin, 20,000 times too fast. Its 20 activation energies are off by 7 kJ/mol (42%), which missed. In that order CCSD(T), which lacks that Ti case, is off by 6%, 16%, elevenfold, eightfold and 21%. Four more cases have no calculated rate. Nearly all the rates are of silanes and germanes, and none is of Mo, W, Ru, Rh or Ir, nor of an exchange between centres, a silylation, an addition to an oxo or a transfer of O."], "members": [{"member": "Hf(N(CH3)2)3Cp + Al(CH3)3 → Hf(N(CH3)2)3(CH3) + Al(CH3)2Cp (Cp is cyclopentadienyl, C5H5)", "ωB97M-V": 51.2, "PW6B95-D3(BJ)": 43.9, "PBE0-D3(BJ)": 60.7, "r²SCAN-D4": 63.6}, {"member": "Hf(N(CH3)2)3Cp + AlCl3 → Hf(N(CH3)2)3Cl + AlCpCl2 (Cp is cyclopentadienyl, C5H5)", "note": "Its own record has doubts.", "ωB97M-V": -68.9, "PW6B95-D3(BJ)": -79.7, "PBE0-D3(BJ)": -65.7, "r²SCAN-D4": -57.6}, {"member": "Hf(N(CH3)2)3Cp + AlH3 → HfH(N(CH3)2)3 + AlH2Cp (Cp is cyclopentadienyl, C5H5)", "note": "Its own record has doubts.", "ωB97M-V": -10.8, "PW6B95-D3(BJ)": -18.4, "PBE0-D3(BJ)": -23.3, "r²SCAN-D4": -27.7}, {"member": "Hf(N(CH3)2)3Cp + CH3OH → Hf(N(CH3)2)3(CH3O) + CpH (Cp is cyclopentadienyl, C5H5)", "note": "Its own record has doubts.", "ωB97M-V": 52.4, "PW6B95-D3(BJ)": 58.3, "PBE0-D3(BJ)": 43.0, "r²SCAN-D4": 29.7}, {"member": "Hf(N(CH3)2)3Cp + HCOOH → Hf(N(CH3)2)3(HCOO) + CpH (Cp is cyclopentadienyl, C5H5)", "note": "Its own record has doubts.", "ωB97M-V": 51.1, "PW6B95-D3(BJ)": 52.6, "PBE0-D3(BJ)": 38.8, "r²SCAN-D4": 20.4}, {"member": "Hf(N(CH3)2)3Cp + HI → Hf(N(CH3)2)3I + CpH (Cp is cyclopentadienyl, C5H5)", "note": "Its own record has doubts.", "ωB97M-V": 114.2, "PW6B95-D3(BJ)": 106.8, "PBE0-D3(BJ)": 99.1, "r²SCAN-D4": 93.3}, {"member": "Hf(N(CH3)2)3Cp + N2H4 → Hf(N(CH3)2)3(NH2NH) + CpH (Cp is cyclopentadienyl, C5H5)", "ωB97M-V": 82.0, "PW6B95-D3(BJ)": 81.9, "PBE0-D3(BJ)": 68.2, "r²SCAN-D4": 56.6}, {"member": "Hf(N(CH3)2)3Cp + SiH4 → Hf(N(CH3)2)3(SiH3) + CpH (Cp is cyclopentadienyl, C5H5)", "ωB97M-V": 247.4, "PW6B95-D3(BJ)": 228.4, "PBE0-D3(BJ)": 217.2, "r²SCAN-D4": 212.3}], "agreement": {"margin": 4.0, "all methods": {"on_each_member's_sign": {"agree": 8, "disagree": 0}, "on_each_pair's_order": {"agree": 24, "disagree": 3, "too_close_to_tell": 1}}, "PW6B95-D3(BJ) against ωB97M-V": {"on_each_member's_sign": {"agree": 8, "disagree": 0}, "on_each_pair's_order": {"agree": 25, "disagree": 0, "too_close_to_tell": 3}, "mean_difference": -5.6, "mean_absolute_difference_as_percent_of_the_mean_size": 8.8, "mean_absolute_difference_in_changes_between_members_as_percent_of_their_mean_size": 8.8}, "PBE0-D3(BJ) against ωB97M-V": {"on_each_member's_sign": {"agree": 8, "disagree": 0}, "on_each_pair's_order": {"agree": 25, "disagree": 0, "too_close_to_tell": 3}, "mean_difference": -10.1, "mean_absolute_difference_as_percent_of_the_mean_size": 15.6, "mean_absolute_difference_in_changes_between_members_as_percent_of_their_mean_size": 13.1}, "r²SCAN-D4 against ωB97M-V": {"on_each_member's_sign": {"agree": 8, "disagree": 0}, "on_each_pair's_order": {"agree": 24, "disagree": 1, "too_close_to_tell": 3}, "mean_difference": -16.0, "mean_absolute_difference_as_percent_of_the_mean_size": 25.9, "mean_absolute_difference_in_changes_between_members_as_percent_of_their_mean_size": 19.4}}}]}